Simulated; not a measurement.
{"material": "Fm-3m LaN(100) on R-3m Bi₂Te₂Se(0001)", "family": "junctions of semiconductors and insulators", "design": {"substrate": "Bi2Te2Se", "film": "LaN", "fit": 1}, "method": "One abrupt interface between two stoichiometric slabs in vacuum, at 0 K, with the film strained to the substrate. Indices are on the axes of each space group's standard setting. Each crystal was relaxed beforehand in r²SCAN+rVV10 in VASP. The learned potential PET-MAD ranked its faces and endings, and with D3 chose the arrangement, and but for magnetic metals and some other magnets set the film's thinning and inner displacements and each slab's far face, which DFT holds as they are. r²SCAN+rVV10 in our DFT code (PAW, 480 eV, dipole correction) relaxed up to 6 Å on each side of the interface, and the same atoms of each slab alone, for up to three pairs of endings. The values are those of the pair with the highest work of separation less the cost of its two cuts, which is the potential's less what the bare slabs gain in DFT. Band edges are those of the unstrained bulk crystals in HSE06, plus any spin–orbit shift, lined up by the atoms' potentials in each slab's middle, and followed to the interface along any field there. The spin–orbit shifts of Bi₂Te₂Se and LaN are HSE06's own, on that build. They're how far the whole zone's edges move, against the mean potential, when the coupling is turned on. A bare slab's levels follow its field only until a band edge reaches the Fermi level, but the dipole follows it all the way, as the joined cell's levels do.", "check_against_measurements": {"summary": "The valence offsets were compared with published measurements on 103 pairs, whatever face was measured, and the conduction offsets on 40, many of them derived from measured gaps. They were 0.91 and 0.93 eV off (root mean square). Half of the valence offsets were within 0.38 eV, but 19 missed by over 1 eV, and the worst by 3.9 eV. Sorted afterwards, those with a face that is said to be made neutral by a partly filled plane, or with a warning of a field, did no better than predicting no change, and those with a gap of over 6 eV were about 1.2 eV off. The work and the dipole are unchecked. About a fifth of the library was added after this comparison: most of its magnets, ordered alloys and semimetals, every crystal of over 24 atoms, and those with Pr, Nd or a noble gas.", "properties": {"valence offset": {"bar": "missed, with a mean error in a change of 0.92 eV, against a bar of 0.35 and 1.76 for predicting no change", "least_change_taken_as_resolved": "0.95 eV"}, "conduction offset": {"bar": "missed, with a mean error in a change of 0.70 eV, against a bar of 0.35 and 1.42 for predicting no change", "least_change_taken_as_resolved": "0.95 eV"}}}, "known_limit": "Our DFT code often warns that a k-mesh, which is shifted off Γ, lacks the crystal's symmetry. For 107 bulk crystals with that warning, the HSE06 gaps were within 0.1 eV of VASP's. Its effect on the slabs is untested.", "warnings": ["Nothing tests how far the two crystals would react in time, or whether this interface could be grown. Other faces, endings or oxygen contents can give very different values."], "caution": "Some of these results are doubtful; see the notes after them.", "substrate": {"formula": "Bi2Te2Se", "space_group": "R-3m", "lattice_lengths_A": [4.306, 4.306, 30.945], "face": "(0001)", "cells_in_the_ending": 1, "outer_planes_before_relaxing": "Te, Bi at 1.8 Å", "on_the_relaxed_bare_face": "each element's outermost atom lies at a depth of 0.0 Å for Te, 1.8 Å for Bi and 3.6 Å for Se", "hse06_gap_eV": 0.24, "r2scan_rvv10_gap_without_spin_orbit_coupling_eV": 0.54, "spin_orbit_coupling_included": true, "bare_ionisation_energy_eV": 5.41, "bare_electron_affinity_eV": 5.17}, "film": {"formula": "LaN", "space_group": "Fm-3m", "lattice_lengths_A": [5.29, 5.29, 5.29], "face": "(100)", "cells_in_the_ending": 1, "outer_planes_before_relaxing": "LaN, LaN at 2.6 Å", "on_the_relaxed_bare_face": "each element's outermost atom lies at a depth of 0.0 Å for La and 0.2 Å for N", "note": "The lattice lengths are the unstrained crystal's, and the bare levels the strained film's.", "hse06_gap_eV": 0.61, "r2scan_rvv10_gap_without_spin_orbit_coupling_eV": 0.13, "spin_orbit_coupling_included": true, "bare_ionisation_energy_eV": 3.13, "bare_electron_affinity_eV": 2.52}, "fit": "6 cells of LaN(100) on 5 of Bi₂Te₂Se(0001), with [01-1] along [10-10], in 80.3 Å² and 183 atoms; the film is strained by −0.3% and −4.1% in the plane and +1.7% along its normal", "values": {"valence_offset_eV": null, "conduction_offset_eV": null, "work_of_separation_J_per_m2": 0.57, "shortest_distance_across_A": 3.15, "interface_dipole_eV": null, "alignment": null}, "standard_errors": {"valence_offset_eV": null, "conduction_offset_eV": null, "interface_dipole_eV": null}, "definitions": {"valence_offset_eV": "The film's valence edge less the substrate's.", "conduction_offset_eV": "The film's conduction edge less the substrate's.", "work_of_separation_J_per_m2": "The energy to part the interface into two relaxed slabs, with the film still strained.", "shortest_distance_across_A": "The shortest distance between an atom of the substrate and one of the film.", "interface_dipole_eV": "How far joining raises the film's levels against the substrate's, from where a common vacuum level puts them.", "standard_errors": "Rough allowances for tied endings, a field in a slab, charge in r²SCAN's bands or a semimetal's gap on the k-mesh. They aren't statistical, and leave out the method's own error."}, "search": ["the learned potential PET-MAD, with D3's dispersion, relaxed 32 placings, and has a work of separation of 0.83 J/m² for this one", "Bi₂Te₂Se ends, before relaxing and in one cell of its face, in Te, Bi at 1.8 Å", "LaN ends, before relaxing and in one cell of its face, in LaN, LaN at 2.6 Å"], "other_endings": [], "bonding": "shortest distance across 3.15 Å (N–Te, the film's atom first); contacts within 1.17 times their covalent radii and 0.7 Å of both atoms' shortest: La–Te 12.5 per nm² at 3.53–3.79 Å", "structure": {"cell_A": [[0.0, 7.459, 0.0], [-10.766, -3.729, 0.0], [0.0, 0.0, 67.2]], "symbols": "Te Bi Se Bi Te Te Bi Se Bi Te Te Bi Se Bi Te Te Bi Se Bi Te Te Bi Se Bi Te Te Bi Se Bi Te Te Bi Se Bi Te Te Bi Se Bi Te Te Bi Se Bi Te Te Bi Se Bi Te Te Bi Se Bi Te Te Bi Se Bi Te Te Bi Se Bi Te Te Bi Se Bi Te Te Bi Se Bi Te La N La N La N La N La N La N La N La N La N La N La N La N La N La N La N La N La N La N La N La N La N La N La N La N La N La N La N La N La N La N La N La N La N La N La N La N La N La N La N La N La N La N La N La N La N La N La N La N La N La N La N La N La N La N", "substrate_atoms": 75, "positions_from_the_learned_potential_A": [[-8.6, 0.0, 7.6], [-6.45, 1.25, 9.36], [-8.61, 2.49, 11.21], [-4.31, 0.0, 13.04], [-6.46, 1.24, 14.8], [-8.61, 2.49, 17.91], [-4.31, 0.0, 19.66], [-6.46, 1.24, 21.51], [-8.61, 2.49, 23.36], [-6.46, 3.73, 25.12], [-6.46, 1.24, 28.22], [-8.61, 2.49, 29.98], [-8.62, -0.02, 31.84], [-6.47, 1.26, 33.67], [-8.62, 2.51, 35.39], [-4.3, 0.0, 7.6], [-2.15, 1.25, 9.36], [-4.3, 2.49, 11.21], [-0.0, 0.0, 13.04], [-2.15, 1.24, 14.8], [-4.31, 2.49, 17.91], [-0.0, 0.0, 19.66], [-2.15, 1.24, 21.51], [-4.31, 2.49, 23.36], [-2.15, 3.73, 25.12], [-2.15, 1.24, 28.22], [-4.31, 2.49, 29.98], [-4.31, -0.02, 31.83], [-2.11, 1.3, 33.63], [-4.32, 2.51, 35.38], [-6.45, 3.73, 7.6], [-4.3, 4.98, 9.36], [-6.45, -1.24, 11.21], [-2.15, 3.73, 13.04], [-4.31, 4.97, 14.8], [-6.46, -1.24, 17.91], [-2.15, 3.73, 19.66], [-4.31, 4.97, 21.51], [-6.46, -1.24, 23.36], [-4.31, -0.0, 25.12], [-4.31, 4.97, 28.22], [-6.46, -1.24, 29.98], [-6.46, 3.72, 31.9], [-4.37, 5.06, 33.63], [-6.47, -1.22, 35.64], [-10.76, -3.72, 7.6], [-8.61, -2.48, 9.36], [-10.76, -1.24, 11.21], [-6.46, 3.73, 13.04], [-8.61, -2.49, 14.8], [-10.77, -1.24, 17.91], [-6.46, 3.73, 19.66], [-8.61, -2.49, 21.51], [-0.0, 2.49, 23.36], [-8.61, -0.0, 25.12], [-8.61, -2.49, 28.22], [-0.0, 2.49, 29.98], [-10.74, 3.73, 31.87], [-8.56, -2.4, 33.63], [-0.02, 2.5, 35.46], [-2.14, 3.73, 7.6], [-10.76, 1.25, 9.36], [-2.15, 6.22, 11.21], [-8.61, 0.0, 13.04], [-0.0, 4.97, 14.8], [-2.15, 6.22, 17.91], [-8.61, 0.0, 19.66], [-0.0, 4.97, 21.51], [-2.15, 6.22, 23.36], [-0.0, 7.46, 25.12], [-10.77, 1.24, 28.22], [-2.15, 6.22, 29.98], [-2.19, 3.73, 31.87], [-0.06, 5.03, 33.63], [-2.15, 6.22, 35.48], [-4.64, 0.84, 59.6], [-6.44, 2.69, 59.49], [-6.44, 2.7, 57.02], [-4.65, 0.84, 57.11], [-4.64, 0.84, 54.4], [-6.44, 2.7, 54.4], [-6.44, 2.7, 51.71], [-4.64, 0.84, 51.71], [-4.64, 0.84, 49.02], [-6.44, 2.7, 49.02], [-6.44, 2.7, 46.33], [-4.64, 0.84, 46.33], [-4.64, 0.84, 43.65], [-6.44, 2.7, 43.65], [-6.44, 2.71, 41.01], [-4.65, 0.85, 41.0], [-4.66, 0.81, 38.39], [-6.44, 2.78, 38.6], [-4.64, 4.57, 59.6], [-6.44, -1.04, 59.49], [-6.44, -1.03, 57.02], [-4.65, 4.57, 57.11], [-4.64, 4.57, 54.4], [-6.44, -1.03, 54.4], [-6.44, -1.03, 51.71], [-4.64, 4.57, 51.71], [-4.64, 4.57, 49.02], [-6.44, -1.03, 49.02], [-6.44, -1.03, 46.33], [-4.64, 4.57, 46.33], [-4.64, 4.57, 43.65], [-6.44, -1.03, 43.65], [-6.44, -1.04, 41.03], [-4.64, 4.56, 41.0], [-4.63, 4.54, 38.34], [-6.44, -0.96, 38.65], [-8.23, 0.84, 59.6], [-10.03, 2.69, 59.49], [-10.02, 2.7, 57.02], [-8.24, 0.84, 57.11], [-8.23, 0.84, 54.4], [-10.03, 2.7, 54.4], [-10.03, 2.7, 51.71], [-8.23, 0.84, 51.71], [-8.23, 0.84, 49.02], [-10.03, 2.7, 49.02], [-10.03, 2.7, 46.33], [-8.23, 0.84, 46.33], [-8.23, 0.84, 43.65], [-10.03, 2.7, 43.65], [-10.03, 2.7, 41.01], [-8.23, 0.84, 41.0], [-8.22, 0.81, 38.39], [-10.08, 2.78, 38.6], [-8.23, 4.57, 59.6], [-10.03, -1.04, 59.49], [-10.02, -1.03, 57.02], [-8.24, 4.57, 57.11], [-8.23, 4.57, 54.4], [-10.03, -1.03, 54.4], [-10.03, -1.03, 51.71], [-8.23, 4.57, 51.71], [-8.23, 4.57, 49.02], [-10.03, -1.03, 49.02], [-10.03, -1.03, 46.33], [-8.23, 4.57, 46.33], [-8.23, 4.57, 43.65], [-10.03, -1.03, 43.65], [-10.03, -1.04, 41.02], [-8.24, 4.56, 40.99], [-8.25, 4.54, 38.35], [-9.96, -0.96, 38.62], [-1.05, 4.57, 59.6], [-2.85, 6.42, 59.49], [-2.85, 6.43, 57.02], [-1.06, 4.57, 57.11], [-1.06, 4.57, 54.4], [-2.85, 6.43, 54.4], [-2.85, 6.43, 51.71], [-1.06, 4.57, 51.71], [-1.06, 4.57, 49.02], [-2.85, 6.43, 49.02], [-2.85, 6.43, 46.33], [-1.06, 4.57, 46.33], [-1.06, 4.57, 43.65], [-2.85, 6.43, 43.65], [-2.85, 6.42, 41.02], [-1.06, 4.57, 40.99], [-1.04, 4.52, 38.37], [-2.92, -0.95, 38.62], [-1.05, 0.84, 59.6], [-2.85, 2.69, 59.49], [-2.85, 2.7, 57.02], [-1.06, 0.84, 57.11], [-1.06, 0.84, 54.4], [-2.85, 2.7, 54.4], [-2.85, 2.7, 51.71], [-1.06, 0.84, 51.71], [-1.06, 0.84, 49.02], [-2.85, 2.7, 49.02], [-2.85, 2.7, 46.33], [-1.06, 0.84, 46.33], [-1.06, 0.84, 43.65], [-2.85, 2.7, 43.65], [-2.85, 2.7, 41.01], [-1.06, 0.83, 41.0], [-1.08, 0.79, 38.37], [-2.8, 2.78, 38.6]], "relaxed_positions_A": [[-8.6, 0.0, 7.6], [-6.45, 1.25, 9.36], [-8.61, 2.49, 11.21], [-4.31, 0.0, 13.04], [-6.46, 1.24, 14.8], [-8.61, 2.49, 17.91], [-4.31, 0.0, 19.66], [-6.46, 1.24, 21.51], [-8.61, 2.49, 23.36], [-6.46, 3.73, 25.12], [-6.46, 1.24, 28.22], [-8.61, 2.49, 29.98], [-8.61, -0.03, 31.83], [-6.45, 1.27, 33.66], [-8.62, 2.5, 35.38], [-4.3, 0.0, 7.6], [-2.15, 1.25, 9.36], [-4.3, 2.49, 11.21], [0.0, 0.0, 13.04], [-2.15, 1.24, 14.8], [-4.31, 2.49, 17.91], [0.0, 0.0, 19.66], [-2.15, 1.24, 21.51], [-4.31, 2.49, 23.36], [-2.15, 3.73, 25.12], [-2.15, 1.24, 28.22], [-4.31, 2.49, 29.98], [-4.31, -0.04, 31.83], [-2.09, 1.3, 33.63], [-4.29, 2.5, 35.38], [-6.45, 3.73, 7.6], [-4.3, 4.98, 9.36], [-6.45, -1.24, 11.21], [-2.15, 3.73, 13.04], [-4.31, 4.97, 14.8], [-6.46, -1.24, 17.91], [-2.15, 3.73, 19.66], [-4.31, 4.97, 21.51], [-6.46, -1.24, 23.36], [-4.31, 0.0, 25.12], [-4.31, 4.97, 28.22], [-6.46, -1.24, 29.98], [-6.46, 3.72, 31.88], [-4.35, 5.04, 33.62], [-6.46, -1.23, 35.58], [-10.76, -3.72, 7.6], [-8.61, -2.48, 9.36], [-10.76, -1.24, 11.21], [-6.46, 3.73, 13.04], [-8.61, -2.49, 14.8], [-10.77, -1.24, 17.91], [-6.46, 3.73, 19.66], [-8.61, -2.49, 21.51], [0.0, 2.49, 23.36], [-8.61, 0.0, 25.12], [-8.61, -2.49, 28.22], [0.0, 2.49, 29.98], [-10.75, 3.72, 31.85], [-8.55, -2.41, 33.62], [0.0, 2.5, 35.45], [-2.14, 3.73, 7.6], [-10.76, 1.25, 9.36], [-2.15, 6.22, 11.21], [-8.61, 0.0, 13.04], [0.0, 4.97, 14.8], [-2.15, 6.22, 17.91], [-8.61, 0.0, 19.66], [0.0, 4.97, 21.51], [-2.15, 6.22, 23.36], [0.0, 7.46, 25.12], [-10.77, 1.24, 28.22], [-2.15, 6.22, 29.98], [-2.17, 3.72, 31.85], [-0.05, 5.03, 33.63], [-2.15, 6.23, 35.45], [-4.64, 0.86, 59.8], [-6.44, 2.71, 59.69], [-6.44, 2.72, 57.22], [-4.65, 0.86, 57.31], [-4.65, 0.86, 54.6], [-6.44, 2.72, 54.6], [-6.44, 2.72, 51.91], [-4.65, 0.86, 51.91], [-4.65, 0.86, 49.22], [-6.44, 2.72, 49.22], [-6.44, 2.72, 46.53], [-4.65, 0.86, 46.53], [-4.65, 0.86, 43.84], [-6.44, 2.72, 43.84], [-6.44, 2.72, 41.11], [-4.65, 0.85, 41.05], [-4.65, 0.82, 38.47], [-6.44, 2.83, 38.71], [-4.64, 4.59, 59.8], [-6.44, -1.02, 59.69], [-6.44, -1.01, 57.22], [-4.65, 4.59, 57.31], [-4.65, 4.59, 54.6], [-6.44, -1.01, 54.6], [-6.44, -1.01, 51.91], [-4.65, 4.59, 51.91], [-4.65, 4.59, 49.22], [-6.44, -1.01, 49.22], [-6.44, -1.01, 46.53], [-4.65, 4.59, 46.53], [-4.65, 4.59, 43.84], [-6.44, -1.01, 43.84], [-6.44, -1.02, 41.12], [-4.64, 4.58, 41.06], [-4.64, 4.54, 38.44], [-6.43, -0.91, 38.72], [-8.23, 0.86, 59.8], [-10.03, 2.71, 59.69], [-10.02, 2.72, 57.22], [-8.24, 0.86, 57.31], [-8.23, 0.86, 54.6], [-10.03, 2.72, 54.6], [-10.03, 2.72, 51.91], [-8.23, 0.86, 51.91], [-8.23, 0.86, 49.22], [-10.03, 2.72, 49.22], [-10.03, 2.72, 46.53], [-8.23, 0.86, 46.53], [-8.23, 0.86, 43.84], [-10.03, 2.72, 43.84], [-10.03, 2.71, 41.11], [-8.23, 0.85, 41.05], [-8.23, 0.82, 38.47], [-10.06, 2.82, 38.71], [-8.23, 4.59, 59.8], [-10.03, -1.02, 59.69], [-10.02, -1.01, 57.22], [-8.24, 4.59, 57.31], [-8.23, 4.59, 54.6], [-10.03, -1.01, 54.6], [-10.03, -1.01, 51.91], [-8.23, 4.59, 51.91], [-8.23, 4.59, 49.22], [-10.03, -1.01, 49.22], [-10.03, -1.01, 46.53], [-8.23, 4.59, 46.53], [-8.23, 4.59, 43.84], [-10.03, -1.01, 43.84], [-10.03, -1.02, 41.11], [-8.24, 4.58, 41.05], [-8.25, 4.54, 38.44], [-9.98, -0.91, 38.72], [-1.05, 4.59, 59.8], [-2.85, 6.44, 59.69], [-2.85, 6.45, 57.22], [-1.06, 4.59, 57.31], [-1.06, 4.59, 54.6], [-2.85, 6.45, 54.6], [-2.85, 6.45, 51.91], [-1.06, 4.59, 51.91], [-1.06, 4.59, 49.22], [-2.85, 6.45, 49.22], [-2.85, 6.45, 46.53], [-1.06, 4.59, 46.53], [-1.06, 4.59, 43.84], [-2.85, 6.45, 43.84], [-2.85, 6.44, 41.11], [-1.05, 4.58, 41.05], [-1.04, 4.53, 38.45], [-2.89, -0.91, 38.72], [-1.05, 0.86, 59.8], [-2.85, 2.71, 59.69], [-2.85, 2.72, 57.22], [-1.06, 0.86, 57.31], [-1.06, 0.86, 54.6], [-2.85, 2.72, 54.6], [-2.85, 2.72, 51.91], [-1.06, 0.86, 51.91], [-1.06, 0.86, 49.22], [-2.85, 2.72, 49.22], [-2.85, 2.72, 46.53], [-1.06, 0.86, 46.53], [-1.06, 0.86, 43.84], [-2.85, 2.72, 43.84], [-2.85, 2.71, 41.11], [-1.06, 0.85, 41.06], [-1.07, 0.8, 38.45], [-2.82, 2.82, 38.71]], "largest_force_eV_per_A": 0.04}, "notes_on_the_results": {"warnings": ["Spin–orbit coupling may close or invert Bi₂Te₂Se's gap, so its edges may be out by a few tenths of an eV.", "The comparison with measurements had no search of the whole zone, and took every spin–orbit shift from r²SCAN, so it doesn't test how the edges of Bi₂Te₂Se and LaN are found here."], "why_null": "Values of valence_offset_eV, conduction_offset_eV, interface_dipole_eV and alignment that aren't known to be sound are left out."}, "run_times": ["structure search with the learned potential PET-MAD and D3 (183 atoms): 151 s on 16 vCPUs (Intel Xeon).", "r²SCAN+rVV10 potentials and edges of a bulk crystal in our DFT code, 2 runs (2 to 5 atoms): 3 to 8 s each on 16 vCPUs (AMD EPYC).", "HSE06 band edges of a bulk crystal in our DFT code, 2 runs (2 to 5 atoms): 4 to 10 s each on 16 vCPUs (AMD EPYC).", "r²SCAN+rVV10 relaxation of a slab in our DFT code, 3 runs (75 to 183 atoms): 66 to 1,582 s each on 16 vCPUs (AMD EPYC).", "r²SCAN+rVV10 single point of a slab in our DFT code, 3 runs (75 to 183 atoms): 64 to 2,217 s each on 16 vCPUs (AMD EPYC, Intel Xeon).", "HSE06 band edges of Bi₂Te₂Se, at listed points and over the zone, in our DFT code (5 atoms): 17 s on 16 vCPUs (Intel Xeon).", "HSE06 band edges of Bi₂Te₂Se over the zone, without and with spin–orbit coupling, each started from r²SCAN, in our DFT code (5 atoms): 172 s on 16 vCPUs (Intel Xeon).", "HSE06 band edges of LaN, at listed points and over the zone, in our DFT code (2 atoms): 12 s on 16 vCPUs (Intel Xeon).", "HSE06 band edges of LaN over the zone, without and with spin–orbit coupling, each started from r²SCAN, in our DFT code (2 atoms): 69 s on 16 vCPUs (Intel Xeon)."]}